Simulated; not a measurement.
{"material": "P-3m1 Ni₂In₃(10-10) on I4₁/a BaAu₂O₄(110)", "family": "metals on semiconductors and insulators", "design": {"substrate": "BaAu2O4", "film": "Ni2In3", "fit": 1}, "method": "One abrupt interface between two stoichiometric slabs in vacuum, at 0 K, with the film strained to the substrate. Indices are on the axes of each space group's standard setting. Each crystal was relaxed beforehand in r²SCAN+rVV10 in VASP. The learned potential PET-MAD ranked its faces and endings, and with D3 chose the arrangement, and but for magnetic metals and some other magnets set the film's thinning and inner displacements and each slab's far face, which DFT holds as they are. r²SCAN+rVV10 in our DFT code (PAW, 480 eV, dipole correction) relaxed up to 6 Å on each side of the interface, and the same atoms of each slab alone, for up to three pairs of endings. The values are those of the pair with the highest work of separation less the cost of its two cuts, which is the potential's less what the bare slabs gain in DFT. Band edges are those of the unstrained bulk crystals in HSE06, plus any spin–orbit shift from r²SCAN in VASP, lined up by the atoms' potentials in each slab's middle, and followed to the interface along any field there.", "check_against_measurements": {"summary": "The barriers were compared with published measurements on 249 pairs, whatever face was measured and with a pair's two barriers related by its measured gap, and were 0.45 eV off for electrons and 0.53 for holes (root mean square), with the largest misses on wide gaps. Their differences between two substrates under one metal beat predicting none, though for electrons only narrowly without the gaps of over 5 eV, but those between two metals on one substrate didn't: they were 0.44 eV off against 0.38, though 70% of those measured at 0.2 eV or more had the right sign. The works were compared with those of 62 pairs, mostly from liquid drops on ceramics or glass and then raised by 28% (the median by which the solid metals' calculated surface energies exceed their liquids' measured surface tensions), and were 0.76 J/m² too high on average, most of all on nitrides, SiC and diamond, and their differences were worse than predicting none (1.04 against 0.54 J/m²). The dipole is unchecked. Where two metals' barriers were calculated to differ by 0.65 eV or more, the measured difference was typically a third of that, so a ranking of metals is the calculation's, and may not hold in real contacts. The 25 electron barriers that were calculated at 0.6 eV or less, with 1.5 eV or more for holes, were 0.5 eV too low on average. About a fifth of the library was added after this comparison: most of its magnets, ordered alloys and semimetals, every crystal of over 24 atoms, and those with Pr, Nd or a noble gas. Eleven electron barriers with those metals, seven of them Cr's, were then 0.77 eV off, or 0.43 without Cr on BN, which was 2.2 eV too low. Three more were stopped unfinished.", "properties": {"electron barrier": {"bar": "missed, with an error in a change of substrate of 0.63 eV, against a bar of 0.40 and 1.31 for predicting no change", "least_change_taken_as_resolved": "0.65 eV"}, "hole barrier": {"bar": "missed, with an error in a change of substrate of 0.80 eV, against a bar of 0.40 and 1.71 for predicting no change", "least_change_taken_as_resolved": "0.8 eV"}}, "failed": {"a barrier's change between two metals on one substrate": "an error of 0.44 eV, against a bar of 0.40 and 0.38 for predicting no change", "work of separation": "an error in a change of 1.04 J/m², against a bar of 0.45 and 0.54 for predicting no change"}}, "known_limit": "Against measurements of liquid metals on crystals with a gap, this method's works of separation did worse than predicting no change. They are those of ideal, clean faces, and can be many times the measured ones, above all on diamond, SiC and nitrides. Our DFT code often warns that a k-mesh, which is shifted off Γ, lacks the crystal's symmetry. For 107 bulk crystals with that warning, the HSE06 gaps were within 0.1 eV of VASP's. Its effect on the slabs is untested.", "warnings": ["Nothing tests how far the two crystals would react in time, or whether this interface could be grown. Other faces, endings or oxygen contents can give very different values."], "caution": "Some of these results are doubtful; see the notes after them.", "substrate": {"formula": "BaAu2O4", "space_group": "I4_1/a", "lattice_lengths_A": [6.426, 6.426, 10.284], "face": "(110)", "cells_in_the_ending": 1, "outer_planes_before_relaxing": "Au, O₂ at 0.7 Å, Ba at 1.1 Å, O₂ at 1.6 Å (the cut goes through a plane of Au₂, and leaves it partly filled, with Au)", "on_the_relaxed_bare_face": "each element's outermost atom lies at a depth of 0.0 Å for O, 0.4 Å for Au and 1.2 Å for Ba", "hse06_gap_eV": 3.01, "r2scan_rvv10_gap_without_spin_orbit_coupling_eV": 1.83, "spin_orbit_coupling_included": true, "bare_ionisation_energy_eV": 6.93, "bare_electron_affinity_eV": 3.93}, "film": {"formula": "Ni2In3", "space_group": "P-3m1", "lattice_lengths_A": [4.377, 4.377, 5.264], "face": "(10-10)", "cells_in_the_ending": 1, "outer_planes_before_relaxing": "In, NiIn at 1.3 Å, NiIn at 2.5 Å", "on_the_relaxed_bare_face": "each element's outermost atom lies at a depth of 0.0 Å for In and 1.2 Å for Ni", "note": "The lattice lengths are the unstrained crystal's, and the bare levels the strained film's.", "bare_work_function_eV": 4.22}, "fit": "2 cells of Ni₂In₃(10-10) on 1 of BaAu₂O₄(110), with [1-213] along [1-11], in 46.7 Å² and 96 atoms; the film is strained by +3.8% and −2.3% in the plane and −0.6% along its normal", "values": {"electron_barrier_eV": 0.76, "hole_barrier_eV": 2.24, "work_of_separation_J_per_m2": 2.61, "shortest_distance_across_A": 2.07, "interface_dipole_eV": -0.47}, "standard_errors": {"work_of_separation_J_per_m2": 0.01, "electron_barrier_eV": 0.09, "hole_barrier_eV": 0.09, "interface_dipole_eV": 0.08, "shortest_distance_across_A": 0.14}, "definitions": {"electron_barrier_eV": "The substrate's conduction edge less the Fermi level.", "hole_barrier_eV": "The Fermi level less the substrate's valence edge.", "work_of_separation_J_per_m2": "The energy to part the interface into two relaxed slabs, with the film still strained.", "shortest_distance_across_A": "The shortest distance between an atom of the substrate and one of the film.", "interface_dipole_eV": "How far joining raises the film's levels against the substrate's, from where a common vacuum level puts them.", "standard_errors": "Rough allowances for tied endings, a field in a slab, charge in r²SCAN's bands or a semimetal's gap on the k-mesh. They aren't statistical, and leave out the method's own error."}, "search": ["the learned potential PET-MAD, with D3's dispersion, relaxed 32 placings of 2 pairs of endings, and has a work of separation of 2.61 J/m² for this one", "BaAu₂O₄ ends, before relaxing and in one cell of its face, in Au, O₂ at 0.7 Å, Ba at 1.1 Å, O₂ at 1.6 Å (the cut goes through a plane of Au₂, and leaves it partly filled, with Au)", "Ni₂In₃ ends, before relaxing and in one cell of its face, in In, NiIn at 1.3 Å, NiIn at 2.5 Å"], "other_endings": ["in the same DFT with Ni₂In₃ ending in NiIn, NiIn at 1.3 Å, In at 2.5 Å, which ranks 0.02 J/m² behind: electron barrier 0.65 eV, hole barrier 2.36 eV, dipole −0.39 eV and work of separation 2.59 J/m², with a bare work function of 4.18 eV for Ni₂In₃ and Ni–O nearest across (its joined cell's furthest atom, of Ni, moved 2.54 Å; less sure, for a field in a slab, states deep in a bare slab's gap, a rearranged joined cell, a rearranged bare slab and the start of a reaction or of mixing)", "another pair of endings ties with the first, in this ranking or in the potential's alone, so its values could have come first"], "bonding": "shortest distance across 2.07 Å (In–O, the film's atom first); contacts within 1.17 times their covalent radii and 0.7 Å of both atoms' shortest: In–O 10.7 per nm² at 2.07–2.33 Å, Ni–Au 4.3 per nm² at 2.61–2.72 Å, In–Au 6.4 per nm² at 2.78–3.23 Å, In–Ba 2.1 per nm² at 3.58 Å", "structure": {"cell_A": [[6.862, 0.0, 0.0], [-0.844, 6.81, 0.0], [0.0, 0.0, 46.08]], "symbols": "Au O O Ba O O Au Au O O Ba O O Au Au O O Ba O O Au Au O O Ba O O Au Au O O Ba O O Au Au O O Ba O O Au Au O O Ba O O Au Au O O Ba O O Au Ni In Ni In In Ni In Ni In In Ni In Ni In In Ni In Ni In In Ni In Ni In In Ni In Ni In In Ni In Ni In In Ni In Ni In In", "substrate_atoms": 56, "positions_from_the_learned_potential_A": [[3.12, 5.54, 6.81], [4.77, 0.61, 6.91], [3.66, 3.67, 7.04], [6.11, 3.21, 7.44], [5.95, 5.92, 8.09], [1.51, 4.97, 7.91], [4.3, 6.79, 8.81], [0.81, 6.71, 8.67], [0.83, 1.65, 9.22], [3.37, 0.7, 9.44], [2.93, 3.36, 9.69], [5.73, 3.3, 10.16], [4.4, 5.72, 10.52], [6.64, 1.68, 10.94], [6.22, 5.07, 10.98], [1.19, 4.46, 11.52], [0.71, 0.07, 11.71], [3.43, 0.0, 12.08], [3.01, 2.68, 12.47], [5.55, 1.67, 12.63], [1.29, 3.4, 13.22], [4.72, 3.4, 13.22], [3.9, 5.14, 13.81], [-0.42, 4.13, 13.97], [0.0, 0.0, 14.35], [1.86, 6.72, 14.74], [1.4, 2.31, 14.9], [2.8, 5.11, 15.49], [3.22, 1.7, 15.49], [5.04, 1.1, 16.08], [3.73, 3.5, 16.24], [-0.42, 3.4, 16.62], [6.02, 6.08, 17.01], [1.7, 5.08, 17.17], [5.15, -0.0, 17.76], [1.72, 0.0, 17.76], [0.89, 1.73, 18.35], [3.43, 0.73, 18.51], [3.02, 3.41, 18.83], [5.72, 3.31, 19.3], [4.41, 5.73, 19.47], [-0.19, 1.7, 20.04], [-0.63, 5.1, 20.02], [1.19, 4.48, 20.54], [0.75, 0.08, 20.79], [3.48, 0.01, 21.21], [3.12, 2.78, 21.52], [5.61, 1.67, 21.75], [1.39, 3.49, 22.27], [4.82, 3.4, 22.35], [4.1, 5.15, 22.93], [-0.33, 4.07, 23.21], [0.11, 0.08, 23.35], [1.76, 6.51, 23.87], [1.76, 2.79, 24.11], [3.72, 0.65, 25.52], [0.96, 6.02, 39.04], [6.71, 0.94, 39.27], [0.63, 3.29, 38.03], [2.58, 1.55, 38.26], [5.45, 2.06, 36.71], [-0.45, 4.24, 35.52], [4.49, 5.94, 35.57], [6.0, 1.57, 34.24], [0.24, 6.67, 34.28], [3.95, 0.36, 33.0], [1.05, 5.95, 31.76], [-0.04, 0.85, 31.73], [0.63, 3.28, 30.51], [2.59, 1.57, 30.56], [5.46, 2.09, 29.26], [-0.42, 4.24, 27.82], [4.43, 5.93, 27.8], [5.96, 1.48, 26.79], [0.3, 6.66, 26.77], [0.09, 3.36, 25.34], [4.81, 2.61, 39.04], [2.86, 4.35, 39.27], [3.63, 6.69, 38.03], [5.59, 4.96, 38.26], [1.6, 5.46, 36.71], [3.4, 0.84, 35.52], [1.48, 2.54, 35.57], [2.14, 4.98, 34.24], [4.09, 3.26, 34.28], [0.09, 3.76, 33.0], [4.91, 2.55, 31.76], [2.97, 4.26, 31.73], [3.66, 6.69, 30.47], [5.58, 4.98, 30.44], [1.58, 5.47, 29.29], [3.45, 0.85, 28.1], [1.44, 2.5, 28.04], [2.1, 4.83, 26.9], [4.07, 3.17, 26.68], [2.82, 4.79, 24.5]], "relaxed_positions_A": [[3.12, 5.54, 6.81], [4.77, 0.61, 6.91], [3.66, 3.67, 7.04], [6.11, 3.21, 7.44], [5.95, 5.92, 8.09], [1.51, 4.97, 7.91], [4.3, 6.79, 8.81], [0.81, 6.71, 8.67], [0.83, 1.65, 9.22], [3.37, 0.7, 9.44], [2.93, 3.36, 9.69], [5.73, 3.3, 10.16], [4.4, 5.72, 10.52], [6.64, 1.68, 10.94], [6.22, 5.07, 10.98], [1.19, 4.46, 11.52], [0.71, 0.07, 11.71], [3.43, 0.0, 12.08], [3.01, 2.68, 12.47], [5.55, 1.67, 12.63], [1.29, 3.4, 13.22], [4.72, 3.4, 13.22], [3.9, 5.14, 13.81], [-0.42, 4.13, 13.97], [0.0, 0.0, 14.35], [1.86, 6.72, 14.74], [1.4, 2.31, 14.9], [2.8, 5.11, 15.49], [3.22, 1.7, 15.49], [5.04, 1.1, 16.08], [3.73, 3.5, 16.24], [-0.42, 3.4, 16.62], [6.02, 6.08, 17.01], [1.7, 5.08, 17.17], [5.15, 0.0, 17.76], [1.72, 0.0, 17.76], [0.89, 1.73, 18.35], [3.43, 0.73, 18.51], [3.02, 3.41, 18.84], [5.72, 3.3, 19.3], [4.41, 5.73, 19.46], [-0.19, 1.7, 20.03], [-0.63, 5.1, 20.01], [1.19, 4.47, 20.53], [0.75, 0.08, 20.77], [3.47, 0.02, 21.21], [3.11, 2.79, 21.5], [5.61, 1.66, 21.74], [1.39, 3.49, 22.27], [4.82, 3.4, 22.33], [4.08, 5.13, 22.93], [-0.33, 4.05, 23.19], [0.11, 0.06, 23.35], [1.76, 6.53, 23.8], [1.8, 2.81, 24.09], [3.68, 0.71, 25.49], [0.96, 6.02, 39.04], [6.71, 0.94, 39.28], [0.63, 3.29, 38.03], [2.59, 1.56, 38.27], [5.45, 2.06, 36.71], [-0.45, 4.25, 35.52], [4.49, 5.95, 35.57], [6.0, 1.58, 34.25], [0.24, 6.67, 34.29], [3.95, 0.36, 33.01], [1.06, 5.96, 31.77], [-0.04, 0.86, 31.73], [0.62, 3.29, 30.51], [2.59, 1.57, 30.57], [5.46, 2.09, 29.27], [-0.44, 4.25, 27.84], [4.4, 5.93, 27.83], [5.94, 1.47, 26.8], [0.28, 6.67, 26.78], [0.13, 3.35, 25.37], [4.82, 2.62, 39.04], [2.86, 4.35, 39.28], [3.64, 6.69, 38.03], [5.6, 4.96, 38.27], [1.6, 5.47, 36.71], [3.41, 0.84, 35.52], [1.48, 2.54, 35.57], [2.15, 4.98, 34.25], [4.09, 3.27, 34.29], [0.1, 3.76, 33.01], [4.91, 2.55, 31.77], [2.97, 4.26, 31.73], [3.67, 6.71, 30.47], [5.58, 4.99, 30.45], [1.6, 5.48, 29.3], [3.44, 0.86, 28.08], [1.42, 2.49, 28.07], [2.05, 4.8, 26.91], [4.05, 3.18, 26.71], [2.78, 4.84, 24.52]], "largest_force_eV_per_A": 0.028}, "notes_on_the_results": {"warnings": ["The slab of BaAu₂O₄ carries a field, by which its levels are put 0.46 eV lower at the interface than in its middle. The values are less sure for that.", "Alone, the slab of BaAu₂O₄ has states deep in its gap, as a face that isn't fully reconstructed does. Its bare levels, the dipole and the work may therefore be far from a real surface's, and so may the line-up where the crystals hardly bond.", "The joined cell has rearranged, moving an atom of Au in BaAu₂O₄ by 1.4 Å and an atom of In in Ni₂In₃ by 2.5 Å, and another search could end elsewhere.", "The crystals have begun to react or mix, and the values include that. These atoms have lost at least half of their shortest bonds to their own crystal, and are bonded to the other: 1 O of BaAu₂O₄ (from Au to In), 1 Au of BaAu₂O₄ (from O to Ni) and 1 In of Ni₂In₃ (from Ni to O).", "Alone, the slab of BaAu₂O₄ has rearranged, moving an atom of O by 2.0 Å. Its bare levels are that slab's, and the work is measured against it."]}, "run_times": ["structure search with the learned potential PET-MAD and D3 (96 atoms): 381 s on 16 vCPUs (AMD EPYC).", "r²SCAN+rVV10 potentials and edges of a bulk crystal in our DFT code (14 atoms): 7 s on 16 vCPUs (AMD EPYC).", "HSE06 band edges of a bulk crystal in our DFT code (14 atoms): 18 s on 16 vCPUs (Intel Xeon).", "r²SCAN+rVV10 relaxation of a slab in our DFT code, 5 runs (40 to 96 atoms): 62 to 624 s each on 16 vCPUs (AMD EPYC).", "r²SCAN+rVV10 single point of a slab in our DFT code, 5 runs (40 to 96 atoms): 50 to 419 s each on 16 vCPUs (AMD EPYC)."]}